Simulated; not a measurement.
{"series": "Thermal ALD on Ir(111) with HI and then H2", "what_changes": "the metal's precursor", "about": "These values are gathered from the members' own records, and the series may have further members that aren't given here. A pair of members is compared in the methods that have both. The methods disagree on it if two put it in opposite orders, each by more than any stated margin, and it's otherwise too close to tell if one is within that margin. Signs are counted likewise. A percentage is null where the mean size is within the margin. Agreement between methods doesn't show that they're right.", "quantities": [{"quantity": "the lowest temperature at which the film grows, limited or not, in K", "methods_and_checks": ["Our own mean-field simulations of thermal ALD on one face of the film, every 25 °C from 50 to 650 °C, with rate constants from plane-wave DFT: rev-vdW-DF2's structures and vibrations, and each functional's single points. Doses are 10 Pa of the precursor for 2 s and 100 Pa of each co-reactant for 10 s. optB88-vdW is close kin to rev-vdW-DF2, and RPBE has no dispersion, which can give a molecule a false barrier to landing. The model has only the film's own surface and buries free carbon only where a quantity says so, so it can miss the decomposition that ends a real window. It assumes that by-products never return, so that an uphill cycle can run, that a dose of Si or B limits itself, and that just one layer of a compound film can react in a cycle, and mixes freely. It also assumes that H and a co-reactant's own species don't crowd the precursor's, though in DFT's layers they do. Many windows rest on that, so a note gives rev-vdW-DF2's value with shared crowding where it differs. Each cycle has its own list of steps, whose choice can change a carbon-bearing precursor's growth hundreds of times, and decide whether there is any. A full layer can jam, since a step's products need their whole size in it, which can give a false lack of growth. Growth counts as the film's where it's near its composition, the precursor doesn't go on depositing with its residues, and no one foreign solid stays favoured, with over one atom a nm² of its foreign elements on the face, through all the doses (in unlimited growth, the precursor's) of the last cycle, or of most of the last ones where they swing. One usually is after some dose, so a real film may be impure. Growth doesn't count as self-limited where a longer dose of the precursor, or of a co-reactant with Al or Zn, was found to raise the deposit steeply, to several layers. All four functionals put every checked deposition from a halide, a carbonyl or RuO4 too far uphill, by about half of its enthalpy's mean size, so a lack of growth, or etching, may be false even where they agree. This model missed our pass mark against published processes (70% of each outcome right, and temperatures within 50 K, better than guessing their median and 75% in order). So did an earlier version, whose cases guided its changes. It ran at its own doses, on flat faces, and is fitted to no case, but wasn't built blind to any. Growth counted, self-limited or not, at any temperature that the paper tried, unless one foreign solid stayed favoured. The figures are rev-vdW-DF2's. Its new cases are too few for a pass. Of 6 processes that grew the metal, it grew it in 3, but all of those are just old cases with one more dose. In 6 that grew an oxide or a nitride, it grew no metal, but nothing else either. For 7 precursors, its temperatures of decomposition were a mean 219 K from the published ones (42% of the absolute temperature; +162 K with its sign), or 120 K (23%; +40 K) if their carbon can become graphite, against 85 K for guessing their median. Many of the published ones are only upper bounds, and one is disputed. On the old cases, which are no test of the changes, it grew the metal in 19 of the 24 that did (RPBE in 4, and rev-vdW-DF2 in 2 if every adsorbate crowds every other), and wrongly in 3 of the 11 that didn't. It was off by 78 K (16%; +58 K) in 18 lowest reported temperatures of growth, against 47 K for guessing, and by 267 K (50%; +255 K) in 8 of decomposition, or 126 K (24%; +37 K) with graphite, against 86 K. Temperatures outside 50 to 650 °C count as those ends, and without graphite 9 of the 15 precursors didn't decompose below 650 °C. Most of the processes that grew the metal burn the ligands of Ru, Rh or Ir, and none confirms the model's growth from a chloride, or of a silicide or an aluminide. The model also missed our pass mark on published processes for Co, Cu, Ni, Pt, W and four nitrides, with no silicide or aluminide among them. They were listed beforehand, but the model was then changed after runs on closely related cycles, and a few weren't calculated. In rev-vdW-DF2 it grew the metal in 13 of 15 that did (7 if every adsorbate crowds every other, and 4 in RPBE), though two of those were only a Cu precursor's own decomposition. The count stayed at 13 until more of nitrogen's steps were added, which made it 14, but that came after these results had been seen, so the gain is no test. It grew the metal in just 2 of 12 more that had been set aside as poorer tests. It grew a conducting nitride in 2 of 10 that did, and only from 450 °C. Of 28 that gave an oxide, another nitride or nothing, it wrongly grew the conductor in 11 (4 with that crowding), and nothing in 14. With O₂ or O₃ as the only co-reactant, all 12 processes of Co, Cu, Ni and W really gave oxides, but it gave the metal in 7. It was off by a mean 122 K (23% of the absolute temperature; +89 K with its sign) in 11 lowest reported temperatures of growth, most of all on the nitrides, against 79 K for guessing their median. In 11 temperatures of decomposition, many only bounds and none on Cu or Ni, it was off by 264 K (51%; +264 K), or 135 K (26%; +84 K) with graphite, against 66 K. Those figures count as 650 °C the 2 that didn't grow below that, and the 7 that didn't decompose (1 with graphite)."], "members": [{"member": "Ir(C2H4)2(acac)", "note": "None up to 923 K in rev-vdW-DF2, optB88-vdW and RPBE. With shared crowding, 448 K. How much of it would form wasn't calculated. The precursor's carbon has no sink in the model's main runs, so any that stays shuts the face, and limits the growth by assumption. A lack of deposition by the precursor alone, or a window's upper end, is therefore no sign that it's stable. In the other limit, if its carbon can also become graphite with no barrier, which may be too easy, the precursor alone first goes on depositing at 150 °C in rev-vdW-DF2. Only bare C atoms and chains become graphite, so any other fragments can jam the face, and delay that by over 100 K.", "r²SCAN+rVV10": 448.0}, {"member": "Ir(C2H4)2Cp", "note": "None up to 923 K in rev-vdW-DF2 and RPBE. With shared crowding, 823 K. The cycles already deposit from 598 K in rev-vdW-DF2 (solid C) and 573 K in optB88-vdW (solid C), and only the favouring of that solid keeps this from counting. How much of it would form wasn't calculated. The precursor's carbon has no sink in the model's main runs, so any that stays shuts the face, and limits the growth by assumption. A lack of deposition by the precursor alone, or a window's upper end, is therefore no sign that it's stable. In the other limit, if its carbon can also become graphite with no barrier, which may be too easy, the precursor alone first goes on depositing at 400 °C in rev-vdW-DF2. Only bare C atoms and chains become graphite, so any other fragments can jam the face, and delay that by over 100 K. At 150 °C in r²SCAN+rVV10 the cycles don't settle, but swing, and their mean is given. Such swings need the model's uniform layer, and may not be real.", "r²SCAN+rVV10": 473.0, "optB88-vdW": 898.0}, {"member": "Ir(CH2CHCH2)(CO)3", "note": "None up to 923 K in rev-vdW-DF2, optB88-vdW and RPBE. How much of it would form wasn't calculated. The precursor's carbon has no sink in the model's main runs, so any that stays shuts the face, and limits the growth by assumption. A lack of deposition by the precursor alone, or a window's upper end, is therefore no sign that it's stable. In the other limit, if its carbon can also become graphite with no barrier, which may be too easy, the precursor alone first goes on depositing at 75 °C in rev-vdW-DF2. Only bare C atoms and chains become graphite, so any other fragments can jam the face, and delay that by over 100 K. Only thresholds tell the two apart, so it may still rise in step with the dose."}, {"member": "Ir(CH2CHCH2)3", "note": "None up to 923 K in rev-vdW-DF2, optB88-vdW and RPBE. With shared crowding, 473 K. The cycles already deposit from 348 K in rev-vdW-DF2 (solid C) and 373 K in optB88-vdW (solid C), and only the favouring of that solid keeps this from counting. How much of it would form wasn't calculated. As the precursor lands, a ligand already lets go of much of its hold on the metal, so its binding includes that, and its first barriers aren't those of the whole molecule. Whether a search finds such a form is partly chance, and can make similar precursors' binding differ by over 2 eV. The precursor's carbon has no sink in the model's main runs, so any that stays shuts the face, and limits the growth by assumption. A lack of deposition by the precursor alone, or a window's upper end, is therefore no sign that it's stable. Only bare C atoms and chains become graphite, so any other fragments can jam the face, and delay that by over 100 K.", "r²SCAN+rVV10": 373.0}, {"member": "Ir(CH2CHCHCH2)Cp", "note": "None up to 923 K in rev-vdW-DF2, optB88-vdW and RPBE. With shared crowding, 723 K. The cycles already deposit from 573 K in rev-vdW-DF2 (solid C) and 598 K in optB88-vdW (solid C), and only the favouring of that solid keeps this from counting. How much of it would form wasn't calculated. The precursor's carbon has no sink in the model's main runs, so any that stays shuts the face, and limits the growth by assumption. A lack of deposition by the precursor alone, or a window's upper end, is therefore no sign that it's stable. In the other limit, if its carbon can also become graphite with no barrier, which may be too easy, the precursor alone first goes on depositing at 475 °C in rev-vdW-DF2. Only bare C atoms and chains become graphite, so any other fragments can jam the face, and delay that by over 100 K.", "r²SCAN+rVV10": 523.0}, {"member": "Ir(EtCp)(CO)2", "note": "None up to 923 K in rev-vdW-DF2, optB88-vdW and RPBE. With shared crowding, 373 K. The cycles already deposit from 473 K in rev-vdW-DF2 (solid C), 573 K in r²SCAN+rVV10 (solid C), 348 K in optB88-vdW (solid C) and 598 K in RPBE (solid C), and only the favouring of that solid keeps this from counting. How much of it would form wasn't calculated. At 575 °C in rev-vdW-DF2; 600 to 650 °C in r²SCAN+rVV10 the deposit rises in step with the precursor's dose, though the precursor alone deposits almost nothing. That run has only the shared steps, and may crowd the precursor's own O, N or Si differently, so either result may be false. As the precursor lands, a ligand already lets go of much of its hold on the metal, so its binding includes that, and its first barriers aren't those of the whole molecule. Whether a search finds such a form is partly chance, and can make similar precursors' binding differ by over 2 eV. The precursor's carbon has no sink in the model's main runs, so any that stays shuts the face, and limits the growth by assumption. A lack of deposition by the precursor alone, or a window's upper end, is therefore no sign that it's stable. In the other limit, if its carbon can also become graphite with no barrier, which may be too easy, the precursor alone first goes on depositing at 225 °C in rev-vdW-DF2. Only bare C atoms and chains become graphite, so any other fragments can jam the face, and delay that by over 100 K. Only thresholds tell the two apart, so it may still rise in step with the dose. Growth counts as self-limited at 375 and 425 to 500 °C in rev-vdW-DF2, but may not be saturated, since at up to 100 K less the deposit rises steeply with a longer dose.", "r²SCAN+rVV10": 598.0}, {"member": "Ir(EtCp)(chd)", "note": "None up to 923 K in rev-vdW-DF2 and RPBE. With shared crowding, 848 K. The cycles already deposit from 598 K in rev-vdW-DF2 (solid C) and 598 K in optB88-vdW (solid C), and only the favouring of that solid keeps this from counting. How much of it would form wasn't calculated. The precursor's carbon has no sink in the model's main runs, so any that stays shuts the face, and limits the growth by assumption. A lack of deposition by the precursor alone, or a window's upper end, is therefore no sign that it's stable. In the other limit, if its carbon can also become graphite with no barrier, which may be too easy, the precursor alone first goes on depositing at 350 °C in rev-vdW-DF2. Only bare C atoms and chains become graphite, so any other fragments can jam the face, and delay that by over 100 K.", "r²SCAN+rVV10": 598.0, "optB88-vdW": 923.0}, {"member": "Ir(EtCp)(cod)", "note": "None up to 923 K in rev-vdW-DF2 and RPBE. With shared crowding, 848 K. How much of it would form wasn't calculated. The precursor's carbon has no sink in the model's main runs, so any that stays shuts the face, and limits the growth by assumption. A lack of deposition by the precursor alone, or a window's upper end, is therefore no sign that it's stable. In the other limit, if its carbon can also become graphite with no barrier, which may be too easy, the precursor alone first goes on depositing at 350 °C in rev-vdW-DF2. Only bare C atoms and chains become graphite, so any other fragments can jam the face, and delay that by over 100 K.", "r²SCAN+rVV10": 623.0, "optB88-vdW": 923.0}, {"member": "Ir(Me-amd)(CO)2", "note": "None up to 923 K in rev-vdW-DF2 and optB88-vdW. The cycles already deposit from 448 K in rev-vdW-DF2 (solid C), 423 K in optB88-vdW (solid C) and 448 K in RPBE (solid C), and only the favouring of that solid keeps this from counting. How much of it would form wasn't calculated. The precursor's carbon has no sink in the model's main runs, so any that stays shuts the face, and limits the growth by assumption. A lack of deposition by the precursor alone, or a window's upper end, is therefore no sign that it's stable. Only bare C atoms and chains become graphite, so any other fragments can jam the face, and delay that by over 100 K. Only thresholds tell the two apart, so it may still rise in step with the dose.", "r²SCAN+rVV10": 423.0, "RPBE": 723.0}, {"member": "Ir(MeCp)(chd)", "note": "None up to 923 K in rev-vdW-DF2 and RPBE. With shared crowding, 848 K. The cycles already deposit from 623 K in rev-vdW-DF2 (solid C) and 623 K in optB88-vdW (solid C), and only the favouring of that solid keeps this from counting. How much of it would form wasn't calculated. The precursor's carbon has no sink in the model's main runs, so any that stays shuts the face, and limits the growth by assumption. A lack of deposition by the precursor alone, or a window's upper end, is therefore no sign that it's stable. In the other limit, if its carbon can also become graphite with no barrier, which may be too easy, the precursor alone first goes on depositing at 425 °C in rev-vdW-DF2. Only bare C atoms and chains become graphite, so any other fragments can jam the face, and delay that by over 100 K.", "r²SCAN+rVV10": 598.0, "optB88-vdW": 923.0}, {"member": "Ir(MeCp)(cod)", "note": "None up to 923 K in rev-vdW-DF2 and RPBE. With shared crowding, 848 K. The cycles already deposit from 648 K in rev-vdW-DF2 (solid C) and 648 K in optB88-vdW (solid C), and only the favouring of that solid keeps this from counting. How much of it would form wasn't calculated. The precursor's carbon has no sink in the model's main runs, so any that stays shuts the face, and limits the growth by assumption. A lack of deposition by the precursor alone, or a window's upper end, is therefore no sign that it's stable. In the other limit, if its carbon can also become graphite with no barrier, which may be too easy, the precursor alone first goes on depositing at 400 °C in rev-vdW-DF2. Only bare C atoms and chains become graphite, so any other fragments can jam the face, and delay that by over 100 K.", "r²SCAN+rVV10": 598.0, "optB88-vdW": 898.0}, {"member": "Ir(acac)(CO)2", "note": "None up to 923 K in rev-vdW-DF2 and optB88-vdW. With shared crowding, 448 K. The cycles already deposit from 423 K in rev-vdW-DF2 (solid C) and 423 K in optB88-vdW (solid C), and only the favouring of that solid keeps this from counting. How much of it would form wasn't calculated. The precursor's carbon has no sink in the model's main runs, so any that stays shuts the face, and limits the growth by assumption. A lack of deposition by the precursor alone, or a window's upper end, is therefore no sign that it's stable. Only bare C atoms and chains become graphite, so any other fragments can jam the face, and delay that by over 100 K.", "r²SCAN+rVV10": 448.0, "RPBE": 823.0}, {"member": "Ir(acac)3", "note": "None up to 923 K in rev-vdW-DF2 and RPBE. With shared crowding, 698 K. The cycles already deposit from 498 K in rev-vdW-DF2 (solid C) and 473 K in optB88-vdW (solid C), and only the favouring of that solid keeps this from counting. How much of it would form wasn't calculated. The precursor's carbon has no sink in the model's main runs, so any that stays shuts the face, and limits the growth by assumption. A lack of deposition by the precursor alone, or a window's upper end, is therefore no sign that it's stable. In the other limit, if its carbon can also become graphite with no barrier, which may be too easy, the precursor alone first goes on depositing at 225 °C in rev-vdW-DF2. Only bare C atoms and chains become graphite, so any other fragments can jam the face, and delay that by over 100 K.", "r²SCAN+rVV10": 523.0, "optB88-vdW": 848.0}, {"member": "Ir(cod)Cp", "note": "None up to 923 K in rev-vdW-DF2 and RPBE. With shared crowding, 823 K. The cycles already deposit from 623 K in rev-vdW-DF2 (solid C) and 573 K in optB88-vdW (solid C), and only the favouring of that solid keeps this from counting. How much of it would form wasn't calculated. The precursor's carbon has no sink in the model's main runs, so any that stays shuts the face, and limits the growth by assumption. A lack of deposition by the precursor alone, or a window's upper end, is therefore no sign that it's stable. In the other limit, if its carbon can also become graphite with no barrier, which may be too easy, the precursor alone first goes on depositing at 450 °C in rev-vdW-DF2. Only bare C atoms and chains become graphite, so any other fragments can jam the face, and delay that by over 100 K. At 375 °C in r²SCAN+rVV10 the cycles don't settle, but swing, and their mean is given. Such swings need the model's uniform layer, and may not be real.", "r²SCAN+rVV10": 598.0, "optB88-vdW": 923.0}, {"member": "Ir(hfac)(CO)2", "note": "None up to 923 K in rev-vdW-DF2 and RPBE. With shared crowding, 448 K. The cycles already deposit from 448 K in rev-vdW-DF2 (solid C) and 448 K in optB88-vdW (solid C), and only the favouring of that solid keeps this from counting. How much of it would form wasn't calculated. The precursor's carbon has no sink in the model's main runs, so any that stays shuts the face, and limits the growth by assumption. A lack of deposition by the precursor alone, or a window's upper end, is therefore no sign that it's stable. In the other limit, if its carbon can also become graphite with no barrier, which may be too easy, the precursor alone still stops up to 650 °C in rev-vdW-DF2. Other residues, or fragments that don't reach bare C, can still shut the face, so that is no sign of stability either.", "r²SCAN+rVV10": 448.0, "optB88-vdW": 848.0}, {"member": "IrCl(CO)3", "note": "The precursor's carbon has no sink in the model's main runs, so any that stays shuts the face, and limits the growth by assumption. A lack of deposition by the precursor alone, or a window's upper end, is therefore no sign that it's stable. Only bare C atoms and chains become graphite, so any other fragments can jam the face, and delay that by over 100 K. IrCl3 (which is assumed to be as volatile as IrI3) leaves as fast as its vapour pressure in the model allows at 525 to 600 °C in rev-vdW-DF2; 575 to 650 °C in r²SCAN+rVV10; 550 to 650 °C in optB88-vdW. That rate is an upper bound, and the pressure can be several powers of ten off, so any etching, onset or end of growth there is unsure.", "rev-vdW-DF2": 373.0, "optB88-vdW": 373.0, "RPBE": 473.0}, {"member": "IrCl3", "note": "In rev-vdW-DF2, if it is as volatile as IrI3, IrCl3's dose is over 10,000 times its vapour pressure at 50 to 600 °C, so it would probably just condense there. The model doesn't let it, so any growth there may be false.", "rev-vdW-DF2": 373.0, "r²SCAN+rVV10": 373.0, "optB88-vdW": 373.0, "RPBE": 473.0}, {"member": "IrCp(CO)2", "note": "None up to 923 K in rev-vdW-DF2. With shared crowding, 823 K. The cycles already deposit from 623 K in rev-vdW-DF2 (solid C), 623 K in optB88-vdW (solid C) and 623 K in RPBE (solid C), and only the favouring of that solid keeps this from counting. How much of it would form wasn't calculated. As the precursor lands, a ligand already lets go of much of its hold on the metal, so its binding includes that, and its first barriers aren't those of the whole molecule. Whether a search finds such a form is partly chance, and can make similar precursors' binding differ by over 2 eV. The precursor's carbon has no sink in the model's main runs, so any that stays shuts the face, and limits the growth by assumption. A lack of deposition by the precursor alone, or a window's upper end, is therefore no sign that it's stable. In the other limit, if its carbon can also become graphite with no barrier, which may be too easy, the precursor alone first goes on depositing at 450 °C in rev-vdW-DF2. Only bare C atoms and chains become graphite, so any other fragments can jam the face, and delay that by over 100 K. At 225 to 275 °C in r²SCAN+rVV10 the cycles don't settle, but swing, and their mean is given. Such swings need the model's uniform layer, and may not be real.", "r²SCAN+rVV10": 498.0, "optB88-vdW": 923.0, "RPBE": 798.0}, {"member": "IrF6", "note": "None up to 923 K in RPBE. IrF4 leaves as fast as its vapour pressure in the model allows at 75 °C in r²SCAN+rVV10; 50 °C in optB88-vdW. That rate is an upper bound, and the pressure can be several powers of ten off, so any etching, onset or end of growth there is unsure. Up to 400 °C the film is etched as IrF4 in only some functionals (350 to 400 °C in RPBE), so that may be their error. Whether the film grows up to 400 °C in rev-vdW-DF2 is reversed if a metal atom can join or leave the film with one halogen, as at a kink.", "rev-vdW-DF2": 773.0, "r²SCAN+rVV10": 823.0, "optB88-vdW": 748.0}, {"member": "IrH(CO)4", "note": "Perhaps lower in RPBE. At 75 °C rev-vdW-DF2 favours solid IrI3 after HI, by 0.03 eV an atom. The model keeps such atoms on top, for another dose to remove, so a real film may be less pure, or that solid. The precursor's carbon has no sink in the model's main runs, so any that stays shuts the face, and limits the growth by assumption. A lack of deposition by the precursor alone, or a window's upper end, is therefore no sign that it's stable. In the other limit, if its carbon can also become graphite with no barrier, which may be too easy, the precursor alone first goes on depositing at 75 °C in rev-vdW-DF2. Only bare C atoms and chains become graphite, so any other fragments can jam the face, and delay that by over 100 K.", "rev-vdW-DF2": 348.0, "r²SCAN+rVV10": 373.0, "optB88-vdW": 348.0}, {"member": "IrH(PF3)4", "note": "None up to 923 K in rev-vdW-DF2, optB88-vdW and RPBE. Growth counts as self-limited at 375 to 400 °C in r²SCAN+rVV10, though it's unlimited at a lower temperature. Only thresholds tell the two apart, so it may still rise in step with the dose. ", "r²SCAN+rVV10": 373.0}]}, {"quantity": "the lowest temperature at which the precursor by itself goes on depositing its metal, or a carbide, nitride, oxide or phosphide of it, in K", "methods_and_checks": ["Our own mean-field simulations of thermal ALD on one face of the film, every 25 °C from 50 to 650 °C, with rate constants from plane-wave DFT: rev-vdW-DF2's structures and vibrations, and each functional's single points. Doses are 10 Pa of the precursor for 2 s and 100 Pa of each co-reactant for 10 s. optB88-vdW is close kin to rev-vdW-DF2, and RPBE has no dispersion, which can give a molecule a false barrier to landing. The model has only the film's own surface and buries free carbon only where a quantity says so, so it can miss the decomposition that ends a real window. It assumes that by-products never return, so that an uphill cycle can run, that a dose of Si or B limits itself, and that just one layer of a compound film can react in a cycle, and mixes freely. It also assumes that H and a co-reactant's own species don't crowd the precursor's, though in DFT's layers they do. Many windows rest on that, so a note gives rev-vdW-DF2's value with shared crowding where it differs. Each cycle has its own list of steps, whose choice can change a carbon-bearing precursor's growth hundreds of times, and decide whether there is any. A full layer can jam, since a step's products need their whole size in it, which can give a false lack of growth. Growth counts as the film's where it's near its composition, the precursor doesn't go on depositing with its residues, and no one foreign solid stays favoured, with over one atom a nm² of its foreign elements on the face, through all the doses (in unlimited growth, the precursor's) of the last cycle, or of most of the last ones where they swing. One usually is after some dose, so a real film may be impure. Growth doesn't count as self-limited where a longer dose of the precursor, or of a co-reactant with Al or Zn, was found to raise the deposit steeply, to several layers. All four functionals put every checked deposition from a halide, a carbonyl or RuO4 too far uphill, by about half of its enthalpy's mean size, so a lack of growth, or etching, may be false even where they agree. This model missed our pass mark against published processes (70% of each outcome right, and temperatures within 50 K, better than guessing their median and 75% in order). So did an earlier version, whose cases guided its changes. It ran at its own doses, on flat faces, and is fitted to no case, but wasn't built blind to any. Growth counted, self-limited or not, at any temperature that the paper tried, unless one foreign solid stayed favoured. The figures are rev-vdW-DF2's. Its new cases are too few for a pass. Of 6 processes that grew the metal, it grew it in 3, but all of those are just old cases with one more dose. In 6 that grew an oxide or a nitride, it grew no metal, but nothing else either. For 7 precursors, its temperatures of decomposition were a mean 219 K from the published ones (42% of the absolute temperature; +162 K with its sign), or 120 K (23%; +40 K) if their carbon can become graphite, against 85 K for guessing their median. Many of the published ones are only upper bounds, and one is disputed. On the old cases, which are no test of the changes, it grew the metal in 19 of the 24 that did (RPBE in 4, and rev-vdW-DF2 in 2 if every adsorbate crowds every other), and wrongly in 3 of the 11 that didn't. It was off by 78 K (16%; +58 K) in 18 lowest reported temperatures of growth, against 47 K for guessing, and by 267 K (50%; +255 K) in 8 of decomposition, or 126 K (24%; +37 K) with graphite, against 86 K. Temperatures outside 50 to 650 °C count as those ends, and without graphite 9 of the 15 precursors didn't decompose below 650 °C. Most of the processes that grew the metal burn the ligands of Ru, Rh or Ir, and none confirms the model's growth from a chloride, or of a silicide or an aluminide. The model also missed our pass mark on published processes for Co, Cu, Ni, Pt, W and four nitrides, with no silicide or aluminide among them. They were listed beforehand, but the model was then changed after runs on closely related cycles, and a few weren't calculated. In rev-vdW-DF2 it grew the metal in 13 of 15 that did (7 if every adsorbate crowds every other, and 4 in RPBE), though two of those were only a Cu precursor's own decomposition. The count stayed at 13 until more of nitrogen's steps were added, which made it 14, but that came after these results had been seen, so the gain is no test. It grew the metal in just 2 of 12 more that had been set aside as poorer tests. It grew a conducting nitride in 2 of 10 that did, and only from 450 °C. Of 28 that gave an oxide, another nitride or nothing, it wrongly grew the conductor in 11 (4 with that crowding), and nothing in 14. With O₂ or O₃ as the only co-reactant, all 12 processes of Co, Cu, Ni and W really gave oxides, but it gave the metal in 7. It was off by a mean 122 K (23% of the absolute temperature; +89 K with its sign) in 11 lowest reported temperatures of growth, most of all on the nitrides, against 79 K for guessing their median. In 11 temperatures of decomposition, many only bounds and none on Cu or Ni, it was off by 264 K (51%; +264 K), or 135 K (26%; +84 K) with graphite, against 66 K. Those figures count as 650 °C the 2 that didn't grow below that, and the 7 that didn't decompose (1 with graphite)."], "members": [{"member": "Ir(C2H4)2(acac)", "note": "No temperature can be given in RPBE. The precursor's carbon has no sink in the model's main runs, so any that stays shuts the face, and limits the growth by assumption. A lack of deposition by the precursor alone, or a window's upper end, is therefore no sign that it's stable. In the other limit, if its carbon can also become graphite with no barrier, which may be too easy, the precursor alone first goes on depositing at 150 °C in rev-vdW-DF2. Only bare C atoms and chains become graphite, so any other fragments can jam the face, and delay that by over 100 K.", "rev-vdW-DF2": 623.0, "r²SCAN+rVV10": 648.0, "optB88-vdW": 598.0}, {"member": "Ir(C2H4)2Cp", "note": "No temperature can be given in rev-vdW-DF2, r²SCAN+rVV10, optB88-vdW and RPBE. The precursor's carbon has no sink in the model's main runs, so any that stays shuts the face, and limits the growth by assumption. A lack of deposition by the precursor alone, or a window's upper end, is therefore no sign that it's stable. In the other limit, if its carbon can also become graphite with no barrier, which may be too easy, the precursor alone first goes on depositing at 400 °C in rev-vdW-DF2. Only bare C atoms and chains become graphite, so any other fragments can jam the face, and delay that by over 100 K."}, {"member": "Ir(CH2CHCH2)(CO)3", "note": "With shared crowding, 373 K. The precursor's carbon has no sink in the model's main runs, so any that stays shuts the face, and limits the growth by assumption. A lack of deposition by the precursor alone, or a window's upper end, is therefore no sign that it's stable. In the other limit, if its carbon can also become graphite with no barrier, which may be too easy, the precursor alone first goes on depositing at 75 °C in rev-vdW-DF2. Only bare C atoms and chains become graphite, so any other fragments can jam the face, and delay that by over 100 K.", "rev-vdW-DF2": 348.0, "r²SCAN+rVV10": 373.0, "optB88-vdW": 348.0, "RPBE": 473.0}, {"member": "Ir(CH2CHCH2)3", "note": "No temperature can be given in RPBE. With shared crowding, 623 K. As the precursor lands, a ligand already lets go of much of its hold on the metal, so its binding includes that, and its first barriers aren't those of the whole molecule. Whether a search finds such a form is partly chance, and can make similar precursors' binding differ by over 2 eV. The precursor's carbon has no sink in the model's main runs, so any that stays shuts the face, and limits the growth by assumption. A lack of deposition by the precursor alone, or a window's upper end, is therefore no sign that it's stable. Only bare C atoms and chains become graphite, so any other fragments can jam the face, and delay that by over 100 K.", "rev-vdW-DF2": 673.0, "r²SCAN+rVV10": 573.0, "optB88-vdW": 648.0}, {"member": "Ir(CH2CHCHCH2)Cp", "note": "No temperature can be given in RPBE. With shared crowding, 773 K. The precursor's carbon has no sink in the model's main runs, so any that stays shuts the face, and limits the growth by assumption. A lack of deposition by the precursor alone, or a window's upper end, is therefore no sign that it's stable. In the other limit, if its carbon can also become graphite with no barrier, which may be too easy, the precursor alone first goes on depositing at 475 °C in rev-vdW-DF2. Only bare C atoms and chains become graphite, so any other fragments can jam the face, and delay that by over 100 K.", "rev-vdW-DF2": 848.0, "r²SCAN+rVV10": 873.0, "optB88-vdW": 848.0}, {"member": "Ir(EtCp)(CO)2", "note": "No temperature can be given in r²SCAN+rVV10. With shared crowding, 373 K. At 575 °C in rev-vdW-DF2; 600 to 650 °C in r²SCAN+rVV10 the deposit rises in step with the precursor's dose, though the precursor alone deposits almost nothing. That run has only the shared steps, and may crowd the precursor's own O, N or Si differently, so either result may be false. As the precursor lands, a ligand already lets go of much of its hold on the metal, so its binding includes that, and its first barriers aren't those of the whole molecule. Whether a search finds such a form is partly chance, and can make similar precursors' binding differ by over 2 eV. The precursor's carbon has no sink in the model's main runs, so any that stays shuts the face, and limits the growth by assumption. A lack of deposition by the precursor alone, or a window's upper end, is therefore no sign that it's stable. In the other limit, if its carbon can also become graphite with no barrier, which may be too easy, the precursor alone first goes on depositing at 225 °C in rev-vdW-DF2. Only bare C atoms and chains become graphite, so any other fragments can jam the face, and delay that by over 100 K.", "rev-vdW-DF2": 523.0, "optB88-vdW": 473.0, "RPBE": 598.0}, {"member": "Ir(EtCp)(chd)", "note": "No temperature can be given in rev-vdW-DF2, r²SCAN+rVV10, optB88-vdW and RPBE. The precursor's carbon has no sink in the model's main runs, so any that stays shuts the face, and limits the growth by assumption. A lack of deposition by the precursor alone, or a window's upper end, is therefore no sign that it's stable. In the other limit, if its carbon can also become graphite with no barrier, which may be too easy, the precursor alone first goes on depositing at 350 °C in rev-vdW-DF2. Only bare C atoms and chains become graphite, so any other fragments can jam the face, and delay that by over 100 K."}, {"member": "Ir(EtCp)(cod)", "note": "No temperature can be given in rev-vdW-DF2, r²SCAN+rVV10, optB88-vdW and RPBE. The precursor's carbon has no sink in the model's main runs, so any that stays shuts the face, and limits the growth by assumption. A lack of deposition by the precursor alone, or a window's upper end, is therefore no sign that it's stable. In the other limit, if its carbon can also become graphite with no barrier, which may be too easy, the precursor alone first goes on depositing at 350 °C in rev-vdW-DF2. Only bare C atoms and chains become graphite, so any other fragments can jam the face, and delay that by over 100 K."}, {"member": "Ir(Me-amd)(CO)2", "note": "The precursor's carbon has no sink in the model's main runs, so any that stays shuts the face, and limits the growth by assumption. A lack of deposition by the precursor alone, or a window's upper end, is therefore no sign that it's stable. Only bare C atoms and chains become graphite, so any other fragments can jam the face, and delay that by over 100 K.", "rev-vdW-DF2": 523.0, "optB88-vdW": 448.0, "RPBE": 473.0}, {"member": "Ir(MeCp)(chd)", "note": "No temperature can be given in rev-vdW-DF2, r²SCAN+rVV10, optB88-vdW and RPBE. The precursor's carbon has no sink in the model's main runs, so any that stays shuts the face, and limits the growth by assumption. A lack of deposition by the precursor alone, or a window's upper end, is therefore no sign that it's stable. In the other limit, if its carbon can also become graphite with no barrier, which may be too easy, the precursor alone first goes on depositing at 425 °C in rev-vdW-DF2. Only bare C atoms and chains become graphite, so any other fragments can jam the face, and delay that by over 100 K."}, {"member": "Ir(MeCp)(cod)", "note": "No temperature can be given in rev-vdW-DF2, r²SCAN+rVV10, optB88-vdW and RPBE. The precursor's carbon has no sink in the model's main runs, so any that stays shuts the face, and limits the growth by assumption. A lack of deposition by the precursor alone, or a window's upper end, is therefore no sign that it's stable. In the other limit, if its carbon can also become graphite with no barrier, which may be too easy, the precursor alone first goes on depositing at 400 °C in rev-vdW-DF2. Only bare C atoms and chains become graphite, so any other fragments can jam the face, and delay that by over 100 K."}, {"member": "Ir(acac)(CO)2", "note": "No temperature can be given in RPBE. The precursor's carbon has no sink in the model's main runs, so any that stays shuts the face, and limits the growth by assumption. A lack of deposition by the precursor alone, or a window's upper end, is therefore no sign that it's stable. Only bare C atoms and chains become graphite, so any other fragments can jam the face, and delay that by over 100 K.", "rev-vdW-DF2": 573.0, "r²SCAN+rVV10": 598.0, "optB88-vdW": 573.0}, {"member": "Ir(acac)3", "note": "No temperature can be given in rev-vdW-DF2, r²SCAN+rVV10, optB88-vdW and RPBE. The precursor's carbon has no sink in the model's main runs, so any that stays shuts the face, and limits the growth by assumption. A lack of deposition by the precursor alone, or a window's upper end, is therefore no sign that it's stable. In the other limit, if its carbon can also become graphite with no barrier, which may be too easy, the precursor alone first goes on depositing at 225 °C in rev-vdW-DF2. Only bare C atoms and chains become graphite, so any other fragments can jam the face, and delay that by over 100 K."}, {"member": "Ir(cod)Cp", "note": "No temperature can be given in rev-vdW-DF2, r²SCAN+rVV10, optB88-vdW and RPBE. With shared crowding, 923 K. The precursor's carbon has no sink in the model's main runs, so any that stays shuts the face, and limits the growth by assumption. A lack of deposition by the precursor alone, or a window's upper end, is therefore no sign that it's stable. In the other limit, if its carbon can also become graphite with no barrier, which may be too easy, the precursor alone first goes on depositing at 450 °C in rev-vdW-DF2. Only bare C atoms and chains become graphite, so any other fragments can jam the face, and delay that by over 100 K."}, {"member": "Ir(hfac)(CO)2", "note": "No temperature can be given in rev-vdW-DF2, r²SCAN+rVV10, optB88-vdW and RPBE. The precursor's carbon has no sink in the model's main runs, so any that stays shuts the face, and limits the growth by assumption. A lack of deposition by the precursor alone, or a window's upper end, is therefore no sign that it's stable. In the other limit, if its carbon can also become graphite with no barrier, which may be too easy, the precursor alone still stops up to 650 °C in rev-vdW-DF2. Other residues, or fragments that don't reach bare C, can still shut the face, so that is no sign of stability either."}, {"member": "IrCl(CO)3", "note": "The precursor's carbon has no sink in the model's main runs, so any that stays shuts the face, and limits the growth by assumption. A lack of deposition by the precursor alone, or a window's upper end, is therefore no sign that it's stable. Only bare C atoms and chains become graphite, so any other fragments can jam the face, and delay that by over 100 K. IrCl3 (which is assumed to be as volatile as IrI3) leaves as fast as its vapour pressure in the model allows at 525 to 600 °C in rev-vdW-DF2; 575 to 650 °C in r²SCAN+rVV10; 550 to 650 °C in optB88-vdW. That rate is an upper bound, and the pressure can be several powers of ten off, so any etching, onset or end of growth there is unsure.", "rev-vdW-DF2": 473.0, "r²SCAN+rVV10": 523.0, "optB88-vdW": 498.0, "RPBE": 498.0}, {"member": "IrCl3", "note": "In rev-vdW-DF2, if it is as volatile as IrI3, IrCl3's dose is over 10,000 times its vapour pressure at 50 to 600 °C, so it would probably just condense there. The model doesn't let it, so any growth there may be false.", "rev-vdW-DF2": 498.0, "optB88-vdW": 498.0, "RPBE": 498.0}, {"member": "IrCp(CO)2", "note": "No temperature can be given in rev-vdW-DF2, r²SCAN+rVV10, optB88-vdW and RPBE. As the precursor lands, a ligand already lets go of much of its hold on the metal, so its binding includes that, and its first barriers aren't those of the whole molecule. Whether a search finds such a form is partly chance, and can make similar precursors' binding differ by over 2 eV. The precursor's carbon has no sink in the model's main runs, so any that stays shuts the face, and limits the growth by assumption. A lack of deposition by the precursor alone, or a window's upper end, is therefore no sign that it's stable. In the other limit, if its carbon can also become graphite with no barrier, which may be too easy, the precursor alone first goes on depositing at 450 °C in rev-vdW-DF2. Only bare C atoms and chains become graphite, so any other fragments can jam the face, and delay that by over 100 K."}, {"member": "IrF6", "note": "None up to 923 K in rev-vdW-DF2, r²SCAN+rVV10, optB88-vdW and RPBE."}, {"member": "IrH(CO)4", "note": "With shared crowding, 373 K. The precursor's carbon has no sink in the model's main runs, so any that stays shuts the face, and limits the growth by assumption. A lack of deposition by the precursor alone, or a window's upper end, is therefore no sign that it's stable. In the other limit, if its carbon can also become graphite with no barrier, which may be too easy, the precursor alone first goes on depositing at 75 °C in rev-vdW-DF2. Only bare C atoms and chains become graphite, so any other fragments can jam the face, and delay that by over 100 K.", "rev-vdW-DF2": 348.0, "r²SCAN+rVV10": 373.0, "optB88-vdW": 348.0, "RPBE": 348.0}, {"member": "IrH(PF3)4", "note": "None up to 923 K in rev-vdW-DF2 and RPBE.", "r²SCAN+rVV10": 373.0, "optB88-vdW": 448.0}]}, {"quantity": "the lowest temperature at which one dose of the precursor by itself leaves a C atom a nm² in broken ligands, in K", "methods_and_checks": ["Our own mean-field simulations of thermal ALD on one face of the film, every 25 °C from 50 to 650 °C, with rate constants from plane-wave DFT: rev-vdW-DF2's structures and vibrations, and each functional's single points. Doses are 10 Pa of the precursor for 2 s and 100 Pa of each co-reactant for 10 s. optB88-vdW is close kin to rev-vdW-DF2, and RPBE has no dispersion, which can give a molecule a false barrier to landing. The model has only the film's own surface and buries free carbon only where a quantity says so, so it can miss the decomposition that ends a real window. It assumes that by-products never return, so that an uphill cycle can run, that a dose of Si or B limits itself, and that just one layer of a compound film can react in a cycle, and mixes freely. It also assumes that H and a co-reactant's own species don't crowd the precursor's, though in DFT's layers they do. Many windows rest on that, so a note gives rev-vdW-DF2's value with shared crowding where it differs. Each cycle has its own list of steps, whose choice can change a carbon-bearing precursor's growth hundreds of times, and decide whether there is any. A full layer can jam, since a step's products need their whole size in it, which can give a false lack of growth. Growth counts as the film's where it's near its composition, the precursor doesn't go on depositing with its residues, and no one foreign solid stays favoured, with over one atom a nm² of its foreign elements on the face, through all the doses (in unlimited growth, the precursor's) of the last cycle, or of most of the last ones where they swing. One usually is after some dose, so a real film may be impure. Growth doesn't count as self-limited where a longer dose of the precursor, or of a co-reactant with Al or Zn, was found to raise the deposit steeply, to several layers. All four functionals put every checked deposition from a halide, a carbonyl or RuO4 too far uphill, by about half of its enthalpy's mean size, so a lack of growth, or etching, may be false even where they agree. This model missed our pass mark against published processes (70% of each outcome right, and temperatures within 50 K, better than guessing their median and 75% in order). So did an earlier version, whose cases guided its changes. It ran at its own doses, on flat faces, and is fitted to no case, but wasn't built blind to any. Growth counted, self-limited or not, at any temperature that the paper tried, unless one foreign solid stayed favoured. The figures are rev-vdW-DF2's. Its new cases are too few for a pass. Of 6 processes that grew the metal, it grew it in 3, but all of those are just old cases with one more dose. In 6 that grew an oxide or a nitride, it grew no metal, but nothing else either. For 7 precursors, its temperatures of decomposition were a mean 219 K from the published ones (42% of the absolute temperature; +162 K with its sign), or 120 K (23%; +40 K) if their carbon can become graphite, against 85 K for guessing their median. Many of the published ones are only upper bounds, and one is disputed. On the old cases, which are no test of the changes, it grew the metal in 19 of the 24 that did (RPBE in 4, and rev-vdW-DF2 in 2 if every adsorbate crowds every other), and wrongly in 3 of the 11 that didn't. It was off by 78 K (16%; +58 K) in 18 lowest reported temperatures of growth, against 47 K for guessing, and by 267 K (50%; +255 K) in 8 of decomposition, or 126 K (24%; +37 K) with graphite, against 86 K. Temperatures outside 50 to 650 °C count as those ends, and without graphite 9 of the 15 precursors didn't decompose below 650 °C. Most of the processes that grew the metal burn the ligands of Ru, Rh or Ir, and none confirms the model's growth from a chloride, or of a silicide or an aluminide. The model also missed our pass mark on published processes for Co, Cu, Ni, Pt, W and four nitrides, with no silicide or aluminide among them. They were listed beforehand, but the model was then changed after runs on closely related cycles, and a few weren't calculated. In rev-vdW-DF2 it grew the metal in 13 of 15 that did (7 if every adsorbate crowds every other, and 4 in RPBE), though two of those were only a Cu precursor's own decomposition. The count stayed at 13 until more of nitrogen's steps were added, which made it 14, but that came after these results had been seen, so the gain is no test. It grew the metal in just 2 of 12 more that had been set aside as poorer tests. It grew a conducting nitride in 2 of 10 that did, and only from 450 °C. Of 28 that gave an oxide, another nitride or nothing, it wrongly grew the conductor in 11 (4 with that crowding), and nothing in 14. With O₂ or O₃ as the only co-reactant, all 12 processes of Co, Cu, Ni and W really gave oxides, but it gave the metal in 7. It was off by a mean 122 K (23% of the absolute temperature; +89 K with its sign) in 11 lowest reported temperatures of growth, most of all on the nitrides, against 79 K for guessing their median. In 11 temperatures of decomposition, many only bounds and none on Cu or Ni, it was off by 264 K (51%; +264 K), or 135 K (26%; +84 K) with graphite, against 66 K. Those figures count as 650 °C the 2 that didn't grow below that, and the 7 that didn't decompose (1 with graphite)."], "members": [{"member": "Ir(C2H4)2(acac)", "note": "None up to 923 K in RPBE. Perhaps lower in rev-vdW-DF2, r²SCAN+rVV10 and optB88-vdW. The precursor's carbon has no sink in the model's main runs, so any that stays shuts the face, and limits the growth by assumption. A lack of deposition by the precursor alone, or a window's upper end, is therefore no sign that it's stable. In the other limit, if its carbon can also become graphite with no barrier, which may be too easy, the precursor alone first goes on depositing at 150 °C in rev-vdW-DF2. Only bare C atoms and chains become graphite, so any other fragments can jam the face, and delay that by over 100 K."}, {"member": "Ir(C2H4)2Cp", "note": "None up to 923 K in RPBE. Perhaps lower in rev-vdW-DF2, r²SCAN+rVV10 and optB88-vdW. The precursor's carbon has no sink in the model's main runs, so any that stays shuts the face, and limits the growth by assumption. A lack of deposition by the precursor alone, or a window's upper end, is therefore no sign that it's stable. In the other limit, if its carbon can also become graphite with no barrier, which may be too easy, the precursor alone first goes on depositing at 400 °C in rev-vdW-DF2. Only bare C atoms and chains become graphite, so any other fragments can jam the face, and delay that by over 100 K."}, {"member": "Ir(CH2CHCH2)(CO)3", "note": "Perhaps lower in rev-vdW-DF2, r²SCAN+rVV10 and optB88-vdW. The precursor's carbon has no sink in the model's main runs, so any that stays shuts the face, and limits the growth by assumption. A lack of deposition by the precursor alone, or a window's upper end, is therefore no sign that it's stable. In the other limit, if its carbon can also become graphite with no barrier, which may be too easy, the precursor alone first goes on depositing at 75 °C in rev-vdW-DF2. Only bare C atoms and chains become graphite, so any other fragments can jam the face, and delay that by over 100 K.", "RPBE": 498.0}, {"member": "Ir(CH2CHCH2)3", "note": "None up to 923 K in RPBE. Perhaps lower in rev-vdW-DF2, r²SCAN+rVV10 and optB88-vdW. As the precursor lands, a ligand already lets go of much of its hold on the metal, so its binding includes that, and its first barriers aren't those of the whole molecule. Whether a search finds such a form is partly chance, and can make similar precursors' binding differ by over 2 eV. The precursor's carbon has no sink in the model's main runs, so any that stays shuts the face, and limits the growth by assumption. A lack of deposition by the precursor alone, or a window's upper end, is therefore no sign that it's stable. Only bare C atoms and chains become graphite, so any other fragments can jam the face, and delay that by over 100 K."}, {"member": "Ir(CH2CHCHCH2)Cp", "note": "None up to 923 K in RPBE. Perhaps lower in rev-vdW-DF2, r²SCAN+rVV10 and optB88-vdW. The precursor's carbon has no sink in the model's main runs, so any that stays shuts the face, and limits the growth by assumption. A lack of deposition by the precursor alone, or a window's upper end, is therefore no sign that it's stable. In the other limit, if its carbon can also become graphite with no barrier, which may be too easy, the precursor alone first goes on depositing at 475 °C in rev-vdW-DF2. Only bare C atoms and chains become graphite, so any other fragments can jam the face, and delay that by over 100 K."}, {"member": "Ir(EtCp)(CO)2", "note": "Perhaps lower in rev-vdW-DF2, r²SCAN+rVV10 and optB88-vdW. At 575 °C in rev-vdW-DF2; 600 to 650 °C in r²SCAN+rVV10 the deposit rises in step with the precursor's dose, though the precursor alone deposits almost nothing. That run has only the shared steps, and may crowd the precursor's own O, N or Si differently, so either result may be false. As the precursor lands, a ligand already lets go of much of its hold on the metal, so its binding includes that, and its first barriers aren't those of the whole molecule. Whether a search finds such a form is partly chance, and can make similar precursors' binding differ by over 2 eV. The precursor's carbon has no sink in the model's main runs, so any that stays shuts the face, and limits the growth by assumption. A lack of deposition by the precursor alone, or a window's upper end, is therefore no sign that it's stable. In the other limit, if its carbon can also become graphite with no barrier, which may be too easy, the precursor alone first goes on depositing at 225 °C in rev-vdW-DF2. Only bare C atoms and chains become graphite, so any other fragments can jam the face, and delay that by over 100 K.", "RPBE": 523.0}, {"member": "Ir(EtCp)(chd)", "note": "None up to 923 K in RPBE. Perhaps lower in rev-vdW-DF2, r²SCAN+rVV10 and optB88-vdW. The precursor's carbon has no sink in the model's main runs, so any that stays shuts the face, and limits the growth by assumption. A lack of deposition by the precursor alone, or a window's upper end, is therefore no sign that it's stable. In the other limit, if its carbon can also become graphite with no barrier, which may be too easy, the precursor alone first goes on depositing at 350 °C in rev-vdW-DF2. Only bare C atoms and chains become graphite, so any other fragments can jam the face, and delay that by over 100 K."}, {"member": "Ir(EtCp)(cod)", "note": "None up to 923 K in RPBE. Perhaps lower in rev-vdW-DF2, r²SCAN+rVV10 and optB88-vdW. The precursor's carbon has no sink in the model's main runs, so any that stays shuts the face, and limits the growth by assumption. A lack of deposition by the precursor alone, or a window's upper end, is therefore no sign that it's stable. In the other limit, if its carbon can also become graphite with no barrier, which may be too easy, the precursor alone first goes on depositing at 350 °C in rev-vdW-DF2. Only bare C atoms and chains become graphite, so any other fragments can jam the face, and delay that by over 100 K."}, {"member": "Ir(Me-amd)(CO)2", "note": "Perhaps lower in rev-vdW-DF2, r²SCAN+rVV10 and optB88-vdW. The precursor's carbon has no sink in the model's main runs, so any that stays shuts the face, and limits the growth by assumption. A lack of deposition by the precursor alone, or a window's upper end, is therefore no sign that it's stable. Only bare C atoms and chains become graphite, so any other fragments can jam the face, and delay that by over 100 K.", "RPBE": 448.0}, {"member": "Ir(MeCp)(chd)", "note": "None up to 923 K in RPBE. Perhaps lower in rev-vdW-DF2, r²SCAN+rVV10 and optB88-vdW. The precursor's carbon has no sink in the model's main runs, so any that stays shuts the face, and limits the growth by assumption. A lack of deposition by the precursor alone, or a window's upper end, is therefore no sign that it's stable. In the other limit, if its carbon can also become graphite with no barrier, which may be too easy, the precursor alone first goes on depositing at 425 °C in rev-vdW-DF2. Only bare C atoms and chains become graphite, so any other fragments can jam the face, and delay that by over 100 K."}, {"member": "Ir(MeCp)(cod)", "note": "None up to 923 K in RPBE. Perhaps lower in rev-vdW-DF2, r²SCAN+rVV10 and optB88-vdW. The precursor's carbon has no sink in the model's main runs, so any that stays shuts the face, and limits the growth by assumption. A lack of deposition by the precursor alone, or a window's upper end, is therefore no sign that it's stable. In the other limit, if its carbon can also become graphite with no barrier, which may be too easy, the precursor alone first goes on depositing at 400 °C in rev-vdW-DF2. Only bare C atoms and chains become graphite, so any other fragments can jam the face, and delay that by over 100 K."}, {"member": "Ir(acac)(CO)2", "note": "None up to 923 K in RPBE. Perhaps lower in rev-vdW-DF2, r²SCAN+rVV10 and optB88-vdW. The precursor's carbon has no sink in the model's main runs, so any that stays shuts the face, and limits the growth by assumption. A lack of deposition by the precursor alone, or a window's upper end, is therefore no sign that it's stable. Only bare C atoms and chains become graphite, so any other fragments can jam the face, and delay that by over 100 K."}, {"member": "Ir(acac)3", "note": "None up to 923 K in RPBE. Perhaps lower in rev-vdW-DF2, r²SCAN+rVV10 and optB88-vdW. The precursor's carbon has no sink in the model's main runs, so any that stays shuts the face, and limits the growth by assumption. A lack of deposition by the precursor alone, or a window's upper end, is therefore no sign that it's stable. In the other limit, if its carbon can also become graphite with no barrier, which may be too easy, the precursor alone first goes on depositing at 225 °C in rev-vdW-DF2. Only bare C atoms and chains become graphite, so any other fragments can jam the face, and delay that by over 100 K."}, {"member": "Ir(cod)Cp", "note": "None up to 923 K in RPBE. Perhaps lower in rev-vdW-DF2, r²SCAN+rVV10 and optB88-vdW. The precursor's carbon has no sink in the model's main runs, so any that stays shuts the face, and limits the growth by assumption. A lack of deposition by the precursor alone, or a window's upper end, is therefore no sign that it's stable. In the other limit, if its carbon can also become graphite with no barrier, which may be too easy, the precursor alone first goes on depositing at 450 °C in rev-vdW-DF2. Only bare C atoms and chains become graphite, so any other fragments can jam the face, and delay that by over 100 K."}, {"member": "Ir(hfac)(CO)2", "note": "None up to 923 K in RPBE. Perhaps lower in rev-vdW-DF2, r²SCAN+rVV10 and optB88-vdW. The precursor's carbon has no sink in the model's main runs, so any that stays shuts the face, and limits the growth by assumption. A lack of deposition by the precursor alone, or a window's upper end, is therefore no sign that it's stable. In the other limit, if its carbon can also become graphite with no barrier, which may be too easy, the precursor alone still stops up to 650 °C in rev-vdW-DF2. Other residues, or fragments that don't reach bare C, can still shut the face, so that is no sign of stability either."}, {"member": "IrCl(CO)3", "note": "None up to 923 K in rev-vdW-DF2, r²SCAN+rVV10, optB88-vdW and RPBE. The precursor's carbon has no sink in the model's main runs, so any that stays shuts the face, and limits the growth by assumption. A lack of deposition by the precursor alone, or a window's upper end, is therefore no sign that it's stable. Only bare C atoms and chains become graphite, so any other fragments can jam the face, and delay that by over 100 K. IrCl3 (which is assumed to be as volatile as IrI3) leaves as fast as its vapour pressure in the model allows at 525 to 600 °C in rev-vdW-DF2; 575 to 650 °C in r²SCAN+rVV10; 550 to 650 °C in optB88-vdW. That rate is an upper bound, and the pressure can be several powers of ten off, so any etching, onset or end of growth there is unsure."}, {"member": "IrCp(CO)2", "note": "Perhaps lower in rev-vdW-DF2, r²SCAN+rVV10 and optB88-vdW. With shared crowding, 373 K. As the precursor lands, a ligand already lets go of much of its hold on the metal, so its binding includes that, and its first barriers aren't those of the whole molecule. Whether a search finds such a form is partly chance, and can make similar precursors' binding differ by over 2 eV. The precursor's carbon has no sink in the model's main runs, so any that stays shuts the face, and limits the growth by assumption. A lack of deposition by the precursor alone, or a window's upper end, is therefore no sign that it's stable. In the other limit, if its carbon can also become graphite with no barrier, which may be too easy, the precursor alone first goes on depositing at 450 °C in rev-vdW-DF2. Only bare C atoms and chains become graphite, so any other fragments can jam the face, and delay that by over 100 K.", "RPBE": 598.0}, {"member": "IrH(CO)4", "note": "None up to 923 K in rev-vdW-DF2, r²SCAN+rVV10, optB88-vdW and RPBE. The precursor's carbon has no sink in the model's main runs, so any that stays shuts the face, and limits the growth by assumption. A lack of deposition by the precursor alone, or a window's upper end, is therefore no sign that it's stable. In the other limit, if its carbon can also become graphite with no barrier, which may be too easy, the precursor alone first goes on depositing at 75 °C in rev-vdW-DF2. Only bare C atoms and chains become graphite, so any other fragments can jam the face, and delay that by over 100 K."}]}, {"quantity": "the lowest temperature at which the precursor by itself goes on depositing if its carbon can also become graphite with no barrier, in K", "methods_and_checks": ["Our own mean-field simulations of thermal ALD on one face of the film, every 25 °C from 50 to 650 °C, with rate constants from plane-wave DFT: rev-vdW-DF2's structures and vibrations, and each functional's single points. Doses are 10 Pa of the precursor for 2 s and 100 Pa of each co-reactant for 10 s. optB88-vdW is close kin to rev-vdW-DF2, and RPBE has no dispersion, which can give a molecule a false barrier to landing. The model has only the film's own surface and buries free carbon only where a quantity says so, so it can miss the decomposition that ends a real window. It assumes that by-products never return, so that an uphill cycle can run, that a dose of Si or B limits itself, and that just one layer of a compound film can react in a cycle, and mixes freely. It also assumes that H and a co-reactant's own species don't crowd the precursor's, though in DFT's layers they do. Many windows rest on that, so a note gives rev-vdW-DF2's value with shared crowding where it differs. Each cycle has its own list of steps, whose choice can change a carbon-bearing precursor's growth hundreds of times, and decide whether there is any. A full layer can jam, since a step's products need their whole size in it, which can give a false lack of growth. Growth counts as the film's where it's near its composition, the precursor doesn't go on depositing with its residues, and no one foreign solid stays favoured, with over one atom a nm² of its foreign elements on the face, through all the doses (in unlimited growth, the precursor's) of the last cycle, or of most of the last ones where they swing. One usually is after some dose, so a real film may be impure. Growth doesn't count as self-limited where a longer dose of the precursor, or of a co-reactant with Al or Zn, was found to raise the deposit steeply, to several layers. All four functionals put every checked deposition from a halide, a carbonyl or RuO4 too far uphill, by about half of its enthalpy's mean size, so a lack of growth, or etching, may be false even where they agree. This model missed our pass mark against published processes (70% of each outcome right, and temperatures within 50 K, better than guessing their median and 75% in order). So did an earlier version, whose cases guided its changes. It ran at its own doses, on flat faces, and is fitted to no case, but wasn't built blind to any. Growth counted, self-limited or not, at any temperature that the paper tried, unless one foreign solid stayed favoured. The figures are rev-vdW-DF2's. Its new cases are too few for a pass. Of 6 processes that grew the metal, it grew it in 3, but all of those are just old cases with one more dose. In 6 that grew an oxide or a nitride, it grew no metal, but nothing else either. For 7 precursors, its temperatures of decomposition were a mean 219 K from the published ones (42% of the absolute temperature; +162 K with its sign), or 120 K (23%; +40 K) if their carbon can become graphite, against 85 K for guessing their median. Many of the published ones are only upper bounds, and one is disputed. On the old cases, which are no test of the changes, it grew the metal in 19 of the 24 that did (RPBE in 4, and rev-vdW-DF2 in 2 if every adsorbate crowds every other), and wrongly in 3 of the 11 that didn't. It was off by 78 K (16%; +58 K) in 18 lowest reported temperatures of growth, against 47 K for guessing, and by 267 K (50%; +255 K) in 8 of decomposition, or 126 K (24%; +37 K) with graphite, against 86 K. Temperatures outside 50 to 650 °C count as those ends, and without graphite 9 of the 15 precursors didn't decompose below 650 °C. Most of the processes that grew the metal burn the ligands of Ru, Rh or Ir, and none confirms the model's growth from a chloride, or of a silicide or an aluminide. The model also missed our pass mark on published processes for Co, Cu, Ni, Pt, W and four nitrides, with no silicide or aluminide among them. They were listed beforehand, but the model was then changed after runs on closely related cycles, and a few weren't calculated. In rev-vdW-DF2 it grew the metal in 13 of 15 that did (7 if every adsorbate crowds every other, and 4 in RPBE), though two of those were only a Cu precursor's own decomposition. The count stayed at 13 until more of nitrogen's steps were added, which made it 14, but that came after these results had been seen, so the gain is no test. It grew the metal in just 2 of 12 more that had been set aside as poorer tests. It grew a conducting nitride in 2 of 10 that did, and only from 450 °C. Of 28 that gave an oxide, another nitride or nothing, it wrongly grew the conductor in 11 (4 with that crowding), and nothing in 14. With O₂ or O₃ as the only co-reactant, all 12 processes of Co, Cu, Ni and W really gave oxides, but it gave the metal in 7. It was off by a mean 122 K (23% of the absolute temperature; +89 K with its sign) in 11 lowest reported temperatures of growth, most of all on the nitrides, against 79 K for guessing their median. In 11 temperatures of decomposition, many only bounds and none on Cu or Ni, it was off by 264 K (51%; +264 K), or 135 K (26%; +84 K) with graphite, against 66 K. Those figures count as 650 °C the 2 that didn't grow below that, and the 7 that didn't decompose (1 with graphite)."], "members": [{"member": "Ir(C2H4)2(acac)", "note": "No temperature can be given in RPBE. With shared crowding, 448 K. The precursor's carbon has no sink in the model's main runs, so any that stays shuts the face, and limits the growth by assumption. A lack of deposition by the precursor alone, or a window's upper end, is therefore no sign that it's stable. In the other limit, if its carbon can also become graphite with no barrier, which may be too easy, the precursor alone first goes on depositing at 150 °C in rev-vdW-DF2. Only bare C atoms and chains become graphite, so any other fragments can jam the face, and delay that by over 100 K.", "rev-vdW-DF2": 423.0, "r²SCAN+rVV10": 473.0, "optB88-vdW": 423.0}, {"member": "Ir(C2H4)2Cp", "note": "No temperature can be given in RPBE. The precursor's carbon has no sink in the model's main runs, so any that stays shuts the face, and limits the growth by assumption. A lack of deposition by the precursor alone, or a window's upper end, is therefore no sign that it's stable. In the other limit, if its carbon can also become graphite with no barrier, which may be too easy, the precursor alone first goes on depositing at 400 °C in rev-vdW-DF2. Only bare C atoms and chains become graphite, so any other fragments can jam the face, and delay that by over 100 K.", "rev-vdW-DF2": 673.0, "r²SCAN+rVV10": 698.0, "optB88-vdW": 673.0}, {"member": "Ir(CH2CHCH2)(CO)3", "note": "With shared crowding, 373 K. The precursor's carbon has no sink in the model's main runs, so any that stays shuts the face, and limits the growth by assumption. A lack of deposition by the precursor alone, or a window's upper end, is therefore no sign that it's stable. In the other limit, if its carbon can also become graphite with no barrier, which may be too easy, the precursor alone first goes on depositing at 75 °C in rev-vdW-DF2. Only bare C atoms and chains become graphite, so any other fragments can jam the face, and delay that by over 100 K.", "rev-vdW-DF2": 348.0, "r²SCAN+rVV10": 373.0, "optB88-vdW": 348.0, "RPBE": 473.0}, {"member": "Ir(CH2CHCH2)3", "note": "No temperature can be given in RPBE. As the precursor lands, a ligand already lets go of much of its hold on the metal, so its binding includes that, and its first barriers aren't those of the whole molecule. Whether a search finds such a form is partly chance, and can make similar precursors' binding differ by over 2 eV. The precursor's carbon has no sink in the model's main runs, so any that stays shuts the face, and limits the growth by assumption. A lack of deposition by the precursor alone, or a window's upper end, is therefore no sign that it's stable. Only bare C atoms and chains become graphite, so any other fragments can jam the face, and delay that by over 100 K.", "rev-vdW-DF2": 473.0, "r²SCAN+rVV10": 523.0, "optB88-vdW": 473.0}, {"member": "Ir(CH2CHCHCH2)Cp", "note": "No temperature can be given in RPBE. With shared crowding, 723 K. The precursor's carbon has no sink in the model's main runs, so any that stays shuts the face, and limits the growth by assumption. A lack of deposition by the precursor alone, or a window's upper end, is therefore no sign that it's stable. In the other limit, if its carbon can also become graphite with no barrier, which may be too easy, the precursor alone first goes on depositing at 475 °C in rev-vdW-DF2. Only bare C atoms and chains become graphite, so any other fragments can jam the face, and delay that by over 100 K.", "rev-vdW-DF2": 748.0, "r²SCAN+rVV10": 773.0, "optB88-vdW": 748.0}, {"member": "Ir(EtCp)(CO)2", "note": "With shared crowding, 373 K. At 575 °C in rev-vdW-DF2; 600 to 650 °C in r²SCAN+rVV10 the deposit rises in step with the precursor's dose, though the precursor alone deposits almost nothing. That run has only the shared steps, and may crowd the precursor's own O, N or Si differently, so either result may be false. As the precursor lands, a ligand already lets go of much of its hold on the metal, so its binding includes that, and its first barriers aren't those of the whole molecule. Whether a search finds such a form is partly chance, and can make similar precursors' binding differ by over 2 eV. The precursor's carbon has no sink in the model's main runs, so any that stays shuts the face, and limits the growth by assumption. A lack of deposition by the precursor alone, or a window's upper end, is therefore no sign that it's stable. In the other limit, if its carbon can also become graphite with no barrier, which may be too easy, the precursor alone first goes on depositing at 225 °C in rev-vdW-DF2. Only bare C atoms and chains become graphite, so any other fragments can jam the face, and delay that by over 100 K.", "rev-vdW-DF2": 498.0, "r²SCAN+rVV10": 573.0, "optB88-vdW": 473.0, "RPBE": 598.0}, {"member": "Ir(EtCp)(chd)", "note": "No temperature can be given in RPBE. The precursor's carbon has no sink in the model's main runs, so any that stays shuts the face, and limits the growth by assumption. A lack of deposition by the precursor alone, or a window's upper end, is therefore no sign that it's stable. In the other limit, if its carbon can also become graphite with no barrier, which may be too easy, the precursor alone first goes on depositing at 350 °C in rev-vdW-DF2. Only bare C atoms and chains become graphite, so any other fragments can jam the face, and delay that by over 100 K.", "rev-vdW-DF2": 623.0, "r²SCAN+rVV10": 673.0, "optB88-vdW": 623.0}, {"member": "Ir(EtCp)(cod)", "note": "No temperature can be given in RPBE. The precursor's carbon has no sink in the model's main runs, so any that stays shuts the face, and limits the growth by assumption. A lack of deposition by the precursor alone, or a window's upper end, is therefore no sign that it's stable. In the other limit, if its carbon can also become graphite with no barrier, which may be too easy, the precursor alone first goes on depositing at 350 °C in rev-vdW-DF2. Only bare C atoms and chains become graphite, so any other fragments can jam the face, and delay that by over 100 K.", "rev-vdW-DF2": 623.0, "r²SCAN+rVV10": 698.0, "optB88-vdW": 623.0}, {"member": "Ir(Me-amd)(CO)2", "note": "The precursor's carbon has no sink in the model's main runs, so any that stays shuts the face, and limits the growth by assumption. A lack of deposition by the precursor alone, or a window's upper end, is therefore no sign that it's stable. Only bare C atoms and chains become graphite, so any other fragments can jam the face, and delay that by over 100 K.", "rev-vdW-DF2": 448.0, "r²SCAN+rVV10": 498.0, "optB88-vdW": 448.0, "RPBE": 473.0}, {"member": "Ir(MeCp)(chd)", "note": "No temperature can be given in RPBE. With shared crowding, 673 K. The precursor's carbon has no sink in the model's main runs, so any that stays shuts the face, and limits the growth by assumption. A lack of deposition by the precursor alone, or a window's upper end, is therefore no sign that it's stable. In the other limit, if its carbon can also become graphite with no barrier, which may be too easy, the precursor alone first goes on depositing at 425 °C in rev-vdW-DF2. Only bare C atoms and chains become graphite, so any other fragments can jam the face, and delay that by over 100 K.", "rev-vdW-DF2": 698.0, "r²SCAN+rVV10": 748.0, "optB88-vdW": 673.0}, {"member": "Ir(MeCp)(cod)", "note": "No temperature can be given in RPBE. With shared crowding, 648 K. The precursor's carbon has no sink in the model's main runs, so any that stays shuts the face, and limits the growth by assumption. A lack of deposition by the precursor alone, or a window's upper end, is therefore no sign that it's stable. In the other limit, if its carbon can also become graphite with no barrier, which may be too easy, the precursor alone first goes on depositing at 400 °C in rev-vdW-DF2. Only bare C atoms and chains become graphite, so any other fragments can jam the face, and delay that by over 100 K.", "rev-vdW-DF2": 673.0, "r²SCAN+rVV10": 673.0, "optB88-vdW": 773.0}, {"member": "Ir(acac)(CO)2", "note": "The precursor's carbon has no sink in the model's main runs, so any that stays shuts the face, and limits the growth by assumption. A lack of deposition by the precursor alone, or a window's upper end, is therefore no sign that it's stable. Only bare C atoms and chains become graphite, so any other fragments can jam the face, and delay that by over 100 K.", "rev-vdW-DF2": 448.0, "r²SCAN+rVV10": 473.0, "optB88-vdW": 448.0, "RPBE": 523.0}, {"member": "Ir(acac)3", "note": "No temperature can be given in RPBE. The precursor's carbon has no sink in the model's main runs, so any that stays shuts the face, and limits the growth by assumption. A lack of deposition by the precursor alone, or a window's upper end, is therefore no sign that it's stable. In the other limit, if its carbon can also become graphite with no barrier, which may be too easy, the precursor alone first goes on depositing at 225 °C in rev-vdW-DF2. Only bare C atoms and chains become graphite, so any other fragments can jam the face, and delay that by over 100 K.", "rev-vdW-DF2": 498.0, "optB88-vdW": 498.0}, {"member": "Ir(cod)Cp", "note": "No temperature can be given in RPBE. With shared crowding, 698 K. The precursor's carbon has no sink in the model's main runs, so any that stays shuts the face, and limits the growth by assumption. A lack of deposition by the precursor alone, or a window's upper end, is therefore no sign that it's stable. In the other limit, if its carbon can also become graphite with no barrier, which may be too easy, the precursor alone first goes on depositing at 450 °C in rev-vdW-DF2. Only bare C atoms and chains become graphite, so any other fragments can jam the face, and delay that by over 100 K.", "rev-vdW-DF2": 723.0, "r²SCAN+rVV10": 773.0, "optB88-vdW": 748.0}, {"member": "Ir(hfac)(CO)2", "note": "No temperature can be given in rev-vdW-DF2, r²SCAN+rVV10, optB88-vdW and RPBE. The precursor's carbon has no sink in the model's main runs, so any that stays shuts the face, and limits the growth by assumption. A lack of deposition by the precursor alone, or a window's upper end, is therefore no sign that it's stable. In the other limit, if its carbon can also become graphite with no barrier, which may be too easy, the precursor alone still stops up to 650 °C in rev-vdW-DF2. Other residues, or fragments that don't reach bare C, can still shut the face, so that is no sign of stability either."}, {"member": "IrCl(CO)3", "note": "The precursor's carbon has no sink in the model's main runs, so any that stays shuts the face, and limits the growth by assumption. A lack of deposition by the precursor alone, or a window's upper end, is therefore no sign that it's stable. Only bare C atoms and chains become graphite, so any other fragments can jam the face, and delay that by over 100 K. IrCl3 (which is assumed to be as volatile as IrI3) leaves as fast as its vapour pressure in the model allows at 525 to 600 °C in rev-vdW-DF2; 575 to 650 °C in r²SCAN+rVV10; 550 to 650 °C in optB88-vdW. That rate is an upper bound, and the pressure can be several powers of ten off, so any etching, onset or end of growth there is unsure.", "rev-vdW-DF2": 473.0, "r²SCAN+rVV10": 523.0, "optB88-vdW": 498.0, "RPBE": 498.0}, {"member": "IrCp(CO)2", "note": "As the precursor lands, a ligand already lets go of much of its hold on the metal, so its binding includes that, and its first barriers aren't those of the whole molecule. Whether a search finds such a form is partly chance, and can make similar precursors' binding differ by over 2 eV. The precursor's carbon has no sink in the model's main runs, so any that stays shuts the face, and limits the growth by assumption. A lack of deposition by the precursor alone, or a window's upper end, is therefore no sign that it's stable. In the other limit, if its carbon can also become graphite with no barrier, which may be too easy, the precursor alone first goes on depositing at 450 °C in rev-vdW-DF2. Only bare C atoms and chains become graphite, so any other fragments can jam the face, and delay that by over 100 K.", "rev-vdW-DF2": 723.0, "r²SCAN+rVV10": 748.0, "optB88-vdW": 723.0, "RPBE": 673.0}, {"member": "IrH(CO)4", "note": "With shared crowding, 373 K. The precursor's carbon has no sink in the model's main runs, so any that stays shuts the face, and limits the growth by assumption. A lack of deposition by the precursor alone, or a window's upper end, is therefore no sign that it's stable. In the other limit, if its carbon can also become graphite with no barrier, which may be too easy, the precursor alone first goes on depositing at 75 °C in rev-vdW-DF2. Only bare C atoms and chains become graphite, so any other fragments can jam the face, and delay that by over 100 K.", "rev-vdW-DF2": 348.0, "r²SCAN+rVV10": 373.0, "optB88-vdW": 348.0, "RPBE": 348.0}]}, {"quantity": "the width of the film's window of self-limited growth up to 400 °C, in K (25 for each temperature in it)", "methods_and_checks": ["Our own mean-field simulations of thermal ALD on one face of the film, every 25 °C from 50 to 650 °C, with rate constants from plane-wave DFT: rev-vdW-DF2's structures and vibrations, and each functional's single points. Doses are 10 Pa of the precursor for 2 s and 100 Pa of each co-reactant for 10 s. optB88-vdW is close kin to rev-vdW-DF2, and RPBE has no dispersion, which can give a molecule a false barrier to landing. The model has only the film's own surface and buries free carbon only where a quantity says so, so it can miss the decomposition that ends a real window. It assumes that by-products never return, so that an uphill cycle can run, that a dose of Si or B limits itself, and that just one layer of a compound film can react in a cycle, and mixes freely. It also assumes that H and a co-reactant's own species don't crowd the precursor's, though in DFT's layers they do. Many windows rest on that, so a note gives rev-vdW-DF2's value with shared crowding where it differs. Each cycle has its own list of steps, whose choice can change a carbon-bearing precursor's growth hundreds of times, and decide whether there is any. A full layer can jam, since a step's products need their whole size in it, which can give a false lack of growth. Growth counts as the film's where it's near its composition, the precursor doesn't go on depositing with its residues, and no one foreign solid stays favoured, with over one atom a nm² of its foreign elements on the face, through all the doses (in unlimited growth, the precursor's) of the last cycle, or of most of the last ones where they swing. One usually is after some dose, so a real film may be impure. Growth doesn't count as self-limited where a longer dose of the precursor, or of a co-reactant with Al or Zn, was found to raise the deposit steeply, to several layers. All four functionals put every checked deposition from a halide, a carbonyl or RuO4 too far uphill, by about half of its enthalpy's mean size, so a lack of growth, or etching, may be false even where they agree. This model missed our pass mark against published processes (70% of each outcome right, and temperatures within 50 K, better than guessing their median and 75% in order). So did an earlier version, whose cases guided its changes. It ran at its own doses, on flat faces, and is fitted to no case, but wasn't built blind to any. Growth counted, self-limited or not, at any temperature that the paper tried, unless one foreign solid stayed favoured. The figures are rev-vdW-DF2's. Its new cases are too few for a pass. Of 6 processes that grew the metal, it grew it in 3, but all of those are just old cases with one more dose. In 6 that grew an oxide or a nitride, it grew no metal, but nothing else either. For 7 precursors, its temperatures of decomposition were a mean 219 K from the published ones (42% of the absolute temperature; +162 K with its sign), or 120 K (23%; +40 K) if their carbon can become graphite, against 85 K for guessing their median. Many of the published ones are only upper bounds, and one is disputed. On the old cases, which are no test of the changes, it grew the metal in 19 of the 24 that did (RPBE in 4, and rev-vdW-DF2 in 2 if every adsorbate crowds every other), and wrongly in 3 of the 11 that didn't. It was off by 78 K (16%; +58 K) in 18 lowest reported temperatures of growth, against 47 K for guessing, and by 267 K (50%; +255 K) in 8 of decomposition, or 126 K (24%; +37 K) with graphite, against 86 K. Temperatures outside 50 to 650 °C count as those ends, and without graphite 9 of the 15 precursors didn't decompose below 650 °C. Most of the processes that grew the metal burn the ligands of Ru, Rh or Ir, and none confirms the model's growth from a chloride, or of a silicide or an aluminide. The model also missed our pass mark on published processes for Co, Cu, Ni, Pt, W and four nitrides, with no silicide or aluminide among them. They were listed beforehand, but the model was then changed after runs on closely related cycles, and a few weren't calculated. In rev-vdW-DF2 it grew the metal in 13 of 15 that did (7 if every adsorbate crowds every other, and 4 in RPBE), though two of those were only a Cu precursor's own decomposition. The count stayed at 13 until more of nitrogen's steps were added, which made it 14, but that came after these results had been seen, so the gain is no test. It grew the metal in just 2 of 12 more that had been set aside as poorer tests. It grew a conducting nitride in 2 of 10 that did, and only from 450 °C. Of 28 that gave an oxide, another nitride or nothing, it wrongly grew the conductor in 11 (4 with that crowding), and nothing in 14. With O₂ or O₃ as the only co-reactant, all 12 processes of Co, Cu, Ni and W really gave oxides, but it gave the metal in 7. It was off by a mean 122 K (23% of the absolute temperature; +89 K with its sign) in 11 lowest reported temperatures of growth, most of all on the nitrides, against 79 K for guessing their median. In 11 temperatures of decomposition, many only bounds and none on Cu or Ni, it was off by 264 K (51%; +264 K), or 135 K (26%; +84 K) with graphite, against 66 K. Those figures count as 650 °C the 2 that didn't grow below that, and the 7 that didn't decompose (1 with graphite)."], "members": [{"member": "Ir(C2H4)2(acac)", "note": "The precursor's carbon has no sink in the model's main runs, so any that stays shuts the face, and limits the growth by assumption. A lack of deposition by the precursor alone, or a window's upper end, is therefore no sign that it's stable. In the other limit, if its carbon can also become graphite with no barrier, which may be too easy, the precursor alone first goes on depositing at 150 °C in rev-vdW-DF2. Only bare C atoms and chains become graphite, so any other fragments can jam the face, and delay that by over 100 K.", "rev-vdW-DF2": 0.0, "r²SCAN+rVV10": 250.0, "optB88-vdW": 0.0, "RPBE": 0.0}, {"member": "Ir(C2H4)2Cp", "note": "The precursor's carbon has no sink in the model's main runs, so any that stays shuts the face, and limits the growth by assumption. A lack of deposition by the precursor alone, or a window's upper end, is therefore no sign that it's stable. In the other limit, if its carbon can also become graphite with no barrier, which may be too easy, the precursor alone first goes on depositing at 400 °C in rev-vdW-DF2. Only bare C atoms and chains become graphite, so any other fragments can jam the face, and delay that by over 100 K. At 150 °C in r²SCAN+rVV10 the cycles don't settle, but swing, and their mean is given. Such swings need the model's uniform layer, and may not be real.", "rev-vdW-DF2": 0.0, "r²SCAN+rVV10": 225.0, "optB88-vdW": 0.0, "RPBE": 0.0}, {"member": "Ir(CH2CHCH2)(CO)3", "note": "With shared crowding, 25 K. The precursor's carbon has no sink in the model's main runs, so any that stays shuts the face, and limits the growth by assumption. A lack of deposition by the precursor alone, or a window's upper end, is therefore no sign that it's stable. In the other limit, if its carbon can also become graphite with no barrier, which may be too easy, the precursor alone first goes on depositing at 75 °C in rev-vdW-DF2. Only bare C atoms and chains become graphite, so any other fragments can jam the face, and delay that by over 100 K. Only thresholds tell the two apart, so it may still rise in step with the dose.", "rev-vdW-DF2": 0.0, "optB88-vdW": 0.0, "RPBE": 0.0}, {"member": "Ir(CH2CHCH2)3", "note": "As the precursor lands, a ligand already lets go of much of its hold on the metal, so its binding includes that, and its first barriers aren't those of the whole molecule. Whether a search finds such a form is partly chance, and can make similar precursors' binding differ by over 2 eV. The precursor's carbon has no sink in the model's main runs, so any that stays shuts the face, and limits the growth by assumption. A lack of deposition by the precursor alone, or a window's upper end, is therefore no sign that it's stable. Only bare C atoms and chains become graphite, so any other fragments can jam the face, and delay that by over 100 K.", "rev-vdW-DF2": 0.0, "r²SCAN+rVV10": 225.0, "optB88-vdW": 0.0, "RPBE": 0.0}, {"member": "Ir(CH2CHCHCH2)Cp", "note": "The precursor's carbon has no sink in the model's main runs, so any that stays shuts the face, and limits the growth by assumption. A lack of deposition by the precursor alone, or a window's upper end, is therefore no sign that it's stable. In the other limit, if its carbon can also become graphite with no barrier, which may be too easy, the precursor alone first goes on depositing at 475 °C in rev-vdW-DF2. Only bare C atoms and chains become graphite, so any other fragments can jam the face, and delay that by over 100 K.", "rev-vdW-DF2": 0.0, "optB88-vdW": 0.0, "RPBE": 0.0}, {"member": "Ir(EtCp)(CO)2", "note": "At 575 °C in rev-vdW-DF2; 600 to 650 °C in r²SCAN+rVV10 the deposit rises in step with the precursor's dose, though the precursor alone deposits almost nothing. That run has only the shared steps, and may crowd the precursor's own O, N or Si differently, so either result may be false. As the precursor lands, a ligand already lets go of much of its hold on the metal, so its binding includes that, and its first barriers aren't those of the whole molecule. Whether a search finds such a form is partly chance, and can make similar precursors' binding differ by over 2 eV. The precursor's carbon has no sink in the model's main runs, so any that stays shuts the face, and limits the growth by assumption. A lack of deposition by the precursor alone, or a window's upper end, is therefore no sign that it's stable. In the other limit, if its carbon can also become graphite with no barrier, which may be too easy, the precursor alone first goes on depositing at 225 °C in rev-vdW-DF2. Only bare C atoms and chains become graphite, so any other fragments can jam the face, and delay that by over 100 K. Only thresholds tell the two apart, so it may still rise in step with the dose. Growth counts as self-limited at 375 and 425 to 500 °C in rev-vdW-DF2, but may not be saturated, since at up to 100 K less the deposit rises steeply with a longer dose.", "rev-vdW-DF2": 0.0, "r²SCAN+rVV10": 100.0, "optB88-vdW": 0.0, "RPBE": 0.0}, {"member": "Ir(EtCp)(chd)", "note": "The precursor's carbon has no sink in the model's main runs, so any that stays shuts the face, and limits the growth by assumption. A lack of deposition by the precursor alone, or a window's upper end, is therefore no sign that it's stable. In the other limit, if its carbon can also become graphite with no barrier, which may be too easy, the precursor alone first goes on depositing at 350 °C in rev-vdW-DF2. Only bare C atoms and chains become graphite, so any other fragments can jam the face, and delay that by over 100 K.", "rev-vdW-DF2": 0.0, "r²SCAN+rVV10": 100.0, "optB88-vdW": 0.0, "RPBE": 0.0}, {"member": "Ir(EtCp)(cod)", "note": "The precursor's carbon has no sink in the model's main runs, so any that stays shuts the face, and limits the growth by assumption. A lack of deposition by the precursor alone, or a window's upper end, is therefore no sign that it's stable. In the other limit, if its carbon can also become graphite with no barrier, which may be too easy, the precursor alone first goes on depositing at 350 °C in rev-vdW-DF2. Only bare C atoms and chains become graphite, so any other fragments can jam the face, and delay that by over 100 K.", "rev-vdW-DF2": 0.0, "r²SCAN+rVV10": 75.0, "optB88-vdW": 0.0, "RPBE": 0.0}, {"member": "Ir(Me-amd)(CO)2", "note": "The precursor's carbon has no sink in the model's main runs, so any that stays shuts the face, and limits the growth by assumption. A lack of deposition by the precursor alone, or a window's upper end, is therefore no sign that it's stable. Only bare C atoms and chains become graphite, so any other fragments can jam the face, and delay that by over 100 K. Only thresholds tell the two apart, so it may still rise in step with the dose.", "rev-vdW-DF2": 0.0, "optB88-vdW": 0.0, "RPBE": 0.0}, {"member": "Ir(MeCp)(chd)", "note": "The precursor's carbon has no sink in the model's main runs, so any that stays shuts the face, and limits the growth by assumption. A lack of deposition by the precursor alone, or a window's upper end, is therefore no sign that it's stable. In the other limit, if its carbon can also become graphite with no barrier, which may be too easy, the precursor alone first goes on depositing at 425 °C in rev-vdW-DF2. Only bare C atoms and chains become graphite, so any other fragments can jam the face, and delay that by over 100 K.", "rev-vdW-DF2": 0.0, "r²SCAN+rVV10": 100.0, "optB88-vdW": 0.0, "RPBE": 0.0}, {"member": "Ir(MeCp)(cod)", "note": "The precursor's carbon has no sink in the model's main runs, so any that stays shuts the face, and limits the growth by assumption. A lack of deposition by the precursor alone, or a window's upper end, is therefore no sign that it's stable. In the other limit, if its carbon can also become graphite with no barrier, which may be too easy, the precursor alone first goes on depositing at 400 °C in rev-vdW-DF2. Only bare C atoms and chains become graphite, so any other fragments can jam the face, and delay that by over 100 K.", "rev-vdW-DF2": 0.0, "r²SCAN+rVV10": 100.0, "optB88-vdW": 0.0, "RPBE": 0.0}, {"member": "Ir(acac)(CO)2", "note": "With shared crowding, 150 K. The precursor's carbon has no sink in the model's main runs, so any that stays shuts the face, and limits the growth by assumption. A lack of deposition by the precursor alone, or a window's upper end, is therefore no sign that it's stable. Only bare C atoms and chains become graphite, so any other fragments can jam the face, and delay that by over 100 K.", "rev-vdW-DF2": 0.0, "optB88-vdW": 0.0, "RPBE": 0.0}, {"member": "Ir(acac)3", "note": "The precursor's carbon has no sink in the model's main runs, so any that stays shuts the face, and limits the growth by assumption. A lack of deposition by the precursor alone, or a window's upper end, is therefore no sign that it's stable. In the other limit, if its carbon can also become graphite with no barrier, which may be too easy, the precursor alone first goes on depositing at 225 °C in rev-vdW-DF2. Only bare C atoms and chains become graphite, so any other fragments can jam the face, and delay that by over 100 K.", "rev-vdW-DF2": 0.0, "optB88-vdW": 0.0, "RPBE": 0.0}, {"member": "Ir(cod)Cp", "note": "The precursor's carbon has no sink in the model's main runs, so any that stays shuts the face, and limits the growth by assumption. A lack of deposition by the precursor alone, or a window's upper end, is therefore no sign that it's stable. In the other limit, if its carbon can also become graphite with no barrier, which may be too easy, the precursor alone first goes on depositing at 450 °C in rev-vdW-DF2. Only bare C atoms and chains become graphite, so any other fragments can jam the face, and delay that by over 100 K. At 375 °C in r²SCAN+rVV10 the cycles don't settle, but swing, and their mean is given. Such swings need the model's uniform layer, and may not be real.", "rev-vdW-DF2": 0.0, "r²SCAN+rVV10": 100.0, "optB88-vdW": 0.0, "RPBE": 0.0}, {"member": "Ir(hfac)(CO)2", "note": "The precursor's carbon has no sink in the model's main runs, so any that stays shuts the face, and limits the growth by assumption. A lack of deposition by the precursor alone, or a window's upper end, is therefore no sign that it's stable. In the other limit, if its carbon can also become graphite with no barrier, which may be too easy, the precursor alone still stops up to 650 °C in rev-vdW-DF2. Other residues, or fragments that don't reach bare C, can still shut the face, so that is no sign of stability either.", "rev-vdW-DF2": 0.0, "r²SCAN+rVV10": 250.0, "optB88-vdW": 0.0, "RPBE": 0.0}, {"member": "IrCl(CO)3", "note": "The precursor's carbon has no sink in the model's main runs, so any that stays shuts the face, and limits the growth by assumption. A lack of deposition by the precursor alone, or a window's upper end, is therefore no sign that it's stable. Only bare C atoms and chains become graphite, so any other fragments can jam the face, and delay that by over 100 K. IrCl3 (which is assumed to be as volatile as IrI3) leaves as fast as its vapour pressure in the model allows at 525 to 600 °C in rev-vdW-DF2; 575 to 650 °C in r²SCAN+rVV10; 550 to 650 °C in optB88-vdW. That rate is an upper bound, and the pressure can be several powers of ten off, so any etching, onset or end of growth there is unsure.", "rev-vdW-DF2": 150.0}, {"member": "IrCl3", "note": "In rev-vdW-DF2, if it is as volatile as IrI3, IrCl3's dose is over 10,000 times its vapour pressure at 50 to 600 °C, so it would probably just condense there. The model doesn't let it, so any growth there may be false.", "rev-vdW-DF2": 150.0, "optB88-vdW": 150.0}, {"member": "IrCp(CO)2", "note": "As the precursor lands, a ligand already lets go of much of its hold on the metal, so its binding includes that, and its first barriers aren't those of the whole molecule. Whether a search finds such a form is partly chance, and can make similar precursors' binding differ by over 2 eV. The precursor's carbon has no sink in the model's main runs, so any that stays shuts the face, and limits the growth by assumption. A lack of deposition by the precursor alone, or a window's upper end, is therefore no sign that it's stable. In the other limit, if its carbon can also become graphite with no barrier, which may be too easy, the precursor alone first goes on depositing at 450 °C in rev-vdW-DF2. Only bare C atoms and chains become graphite, so any other fragments can jam the face, and delay that by over 100 K. At 225 to 275 °C in r²SCAN+rVV10 the cycles don't settle, but swing, and their mean is given. Such swings need the model's uniform layer, and may not be real.", "rev-vdW-DF2": 0.0, "r²SCAN+rVV10": 150.0, "optB88-vdW": 0.0, "RPBE": 0.0}, {"member": "IrF6", "note": "IrF4 leaves as fast as its vapour pressure in the model allows at 75 °C in r²SCAN+rVV10; 50 °C in optB88-vdW. That rate is an upper bound, and the pressure can be several powers of ten off, so any etching, onset or end of growth there is unsure. Up to 400 °C the film is etched as IrF4 in only some functionals (350 to 400 °C in RPBE), so that may be their error. Whether the film grows up to 400 °C in rev-vdW-DF2 is reversed if a metal atom can join or leave the film with one halogen, as at a kink.", "rev-vdW-DF2": 0.0, "r²SCAN+rVV10": 0.0, "optB88-vdW": 0.0, "RPBE": 0.0}, {"member": "IrH(CO)4", "note": "With shared crowding, 50 K. The precursor's carbon has no sink in the model's main runs, so any that stays shuts the face, and limits the growth by assumption. A lack of deposition by the precursor alone, or a window's upper end, is therefore no sign that it's stable. In the other limit, if its carbon can also become graphite with no barrier, which may be too easy, the precursor alone first goes on depositing at 75 °C in rev-vdW-DF2. Only bare C atoms and chains become graphite, so any other fragments can jam the face, and delay that by over 100 K.", "rev-vdW-DF2": 0.0, "r²SCAN+rVV10": 0.0, "optB88-vdW": 0.0, "RPBE": 25.0}, {"member": "IrH(PF3)4", "note": "Growth counts as self-limited at 375 to 400 °C in r²SCAN+rVV10, though it's unlimited at a lower temperature. Only thresholds tell the two apart, so it may still rise in step with the dose. ", "rev-vdW-DF2": 0.0, "r²SCAN+rVV10": 25.0, "optB88-vdW": 0.0, "RPBE": 0.0}]}]}